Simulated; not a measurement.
{"material": "P6₃/mmc WB₂(10-12) on P2₁/c Ba₂TiO₄(001)", "family": "metals on semiconductors and insulators", "design": {"substrate": "Ba2TiO4", "film": "WB2", "fit": 1}, "method": "One abrupt interface between two stoichiometric slabs in vacuum, at 0 K, with the film strained to the substrate. Indices are on the axes of each space group's standard setting. Each crystal was relaxed beforehand in r²SCAN+rVV10 in VASP. The learned potential PET-MAD ranked its faces and endings, and with D3 chose the arrangement, and but for magnetic metals and some other magnets set the film's thinning and inner displacements and each slab's far face, which DFT holds as they are. r²SCAN+rVV10 in our DFT code (PAW, 480 eV, dipole correction) relaxed up to 6 Å on each side of the interface, and the same atoms of each slab alone, for up to three pairs of endings. The values are those of the pair with the highest work of separation less the cost of its two cuts, which is the potential's less what the bare slabs gain in DFT. Band edges are those of the unstrained bulk crystals in HSE06, plus any spin–orbit shift from r²SCAN in VASP, lined up by the atoms' potentials in each slab's middle, and followed to the interface along any field there.", "check_against_measurements": {"summary": "The barriers were compared with published measurements on 249 pairs, whatever face was measured and with a pair's two barriers related by its measured gap, and were 0.45 eV off for electrons and 0.53 for holes (root mean square), with the largest misses on wide gaps. Their differences between two substrates under one metal beat predicting none, though for electrons only narrowly without the gaps of over 5 eV, but those between two metals on one substrate didn't: they were 0.44 eV off against 0.38, though 70% of those measured at 0.2 eV or more had the right sign. The works were compared with those of 62 pairs, mostly from liquid drops on ceramics or glass and then raised by 28% (the median by which the solid metals' calculated surface energies exceed their liquids' measured surface tensions), and were 0.76 J/m² too high on average, most of all on nitrides, SiC and diamond, and their differences were worse than predicting none (1.04 against 0.54 J/m²). The dipole is unchecked. Where two metals' barriers were calculated to differ by 0.65 eV or more, the measured difference was typically a third of that, so a ranking of metals is the calculation's, and may not hold in real contacts. The 25 electron barriers that were calculated at 0.6 eV or less, with 1.5 eV or more for holes, were 0.5 eV too low on average. About a fifth of the library was added after this comparison: most of its magnets, ordered alloys and semimetals, every crystal of over 24 atoms, and those with Pr, Nd or a noble gas. Eleven electron barriers with those metals, seven of them Cr's, were then 0.77 eV off, or 0.43 without Cr on BN, which was 2.2 eV too low. Three more were stopped unfinished.", "properties": {"electron barrier": {"bar": "missed, with an error in a change of substrate of 0.63 eV, against a bar of 0.40 and 1.31 for predicting no change", "least_change_taken_as_resolved": "0.65 eV"}, "hole barrier": {"bar": "missed, with an error in a change of substrate of 0.80 eV, against a bar of 0.40 and 1.71 for predicting no change", "least_change_taken_as_resolved": "0.8 eV"}}, "failed": {"a barrier's change between two metals on one substrate": "an error of 0.44 eV, against a bar of 0.40 and 0.38 for predicting no change", "work of separation": "an error in a change of 1.04 J/m², against a bar of 0.45 and 0.54 for predicting no change"}}, "known_limit": "Against measurements of liquid metals on crystals with a gap, this method's works of separation did worse than predicting no change. They are those of ideal, clean faces, and can be many times the measured ones, above all on diamond, SiC and nitrides.", "warnings": ["Only those faces of Ba₂TiO₄ that have small cells were tried, so it may have one of lower energy.", "Nothing tests how far the two crystals would react in time, or whether this interface could be grown. Other faces, endings or oxygen contents can give very different values."], "substrate": {"formula": "Ba2TiO4", "space_group": "P2_1/c", "lattice_lengths_A": [6.095, 7.654, 11.82], "face": "(001)", "cells_in_the_ending": 1, "outer_planes_before_relaxing": "BaO, O at 0.6 Å, BaTiO₂ at 1.3 Å, BaTiO₂ at 2.9 Å", "on_the_relaxed_bare_face": "each element's outermost atom lies at a depth of 0.0 Å for Ba, 0.4 Å for O and 1.1 Å for Ti", "hse06_gap_eV": 5.76, "r2scan_rvv10_gap_without_spin_orbit_coupling_eV": 4.77, "spin_orbit_coupling_included": true, "bare_ionisation_energy_eV": 5.33, "bare_electron_affinity_eV": -0.44}, "film": {"formula": "WB2", "space_group": "P6_3/mmc", "lattice_lengths_A": [3.006, 3.006, 13.93], "face": "(10-12)", "cells_in_the_ending": 1, "outer_planes_before_relaxing": "WB, WB₂ at 0.7 Å, WB₃ at 1.2 Å, B₂ at 1.7 Å", "on_the_relaxed_bare_face": "each element's outermost atom lies at a depth of 0.0 Å for B and 0.1 Å for W", "note": "The lattice lengths are the unstrained crystal's, and the bare levels the strained film's.", "bare_work_function_eV": 4.77}, "fit": "2 cells of WB₂(10-12) on 2 of Ba₂TiO₄(001), with [1-210] along [100], in 93.3 Å² and 232 atoms; the film is strained by +2.9% and +1.4% in the plane and −1.1% along its normal", "values": {"electron_barrier_eV": 2.74, "hole_barrier_eV": 3.03, "work_of_separation_J_per_m2": 1.57, "shortest_distance_across_A": 1.99, "interface_dipole_eV": 2.47}, "standard_errors": {}, "definitions": {"electron_barrier_eV": "The substrate's conduction edge less the Fermi level.", "hole_barrier_eV": "The Fermi level less the substrate's valence edge.", "work_of_separation_J_per_m2": "The energy to part the interface into two relaxed slabs, with the film still strained.", "shortest_distance_across_A": "The shortest distance between an atom of the substrate and one of the film.", "interface_dipole_eV": "How far joining raises the film's levels against the substrate's, from where a common vacuum level puts them."}, "search": ["the learned potential PET-MAD, with D3's dispersion, relaxed 32 placings, and has a work of separation of 1.68 J/m² for this one", "Ba₂TiO₄ ends, before relaxing and in one cell of its face, in BaO, O at 0.6 Å, BaTiO₂ at 1.3 Å, BaTiO₂ at 2.9 Å", "WB₂ ends, before relaxing and in one cell of its face, in WB, WB₂ at 0.7 Å, WB₃ at 1.2 Å, B₂ at 1.7 Å"], "other_endings": [], "bonding": "shortest distance across 1.99 Å (W–O, the film's atom first); contacts within 1.17 times their covalent radii and 0.7 Å of both atoms' shortest: W–O 4.3 per nm² at 1.99–2.16 Å, B–Ba 7.5 per nm² at 2.73–3.41 Å, W–Ba 1.1 per nm² at 3.31 Å", "structure": {"cell_A": [[6.096, 0.0, 0.0], [0.0, 15.307, 0.0], [0.0, 0.0, 46.08]], "symbols": "Ba O O Ti Ba O O O O Ba Ti O O Ba Ba O O Ti Ba O O O O Ba Ti O O Ba Ba O O Ti Ba O O O O Ba Ti O O Ba Ba O O Ti Ba O O O O Ba Ti O O Ba Ba O O Ti Ba O O O O Ba Ti O O Ba Ba O O Ti Ba O O O O Ba Ti O O Ba Ba O O Ti Ba O O O O Ba Ti O O Ba Ba O O Ti Ba O O O O Ba Ti O O Ba W B B B W B B W B B B W W B B B W B B W B B B W W B B B W B B W B B B W W B B B W B B W B B B W W B B B W B B W B B B W W B B B W B B W B B B W W B B B W B B W B B B W W B B B W B B W B B B W W B B B W B B W B B B W W B B B W B B W B B B W", "substrate_atoms": 112, "positions_from_the_learned_potential_A": [[0.07, 3.53, 6.78], [4.51, 1.7, 7.19], [1.51, 1.34, 7.3], [2.96, 2.2, 7.92], [2.85, 6.55, 7.99], [5.45, 5.92, 7.86], [2.6, 4.0, 7.8], [0.0, 3.62, 9.46], [3.13, 1.5, 9.62], [5.88, 1.07, 9.45], [5.78, 5.39, 9.55], [1.18, 6.27, 10.11], [4.34, 5.86, 10.58], [2.5, 3.82, 10.84], [2.73, 0.0, 11.91], [0.94, 2.03, 12.04], [4.09, 2.49, 12.54], [5.62, 1.69, 13.13], [5.46, 5.03, 13.2], [2.04, 5.21, 13.22], [5.35, 7.57, 13.28], [2.63, 0.08, 14.7], [5.93, 2.44, 14.77], [2.52, 2.62, 14.79], [2.35, 5.97, 14.86], [3.88, 5.17, 15.45], [0.94, 5.62, 15.95], [5.24, 7.65, 16.07], [5.47, 3.82, 17.15], [3.67, 1.79, 17.28], [0.73, 1.34, 17.78], [2.26, 2.14, 18.37], [2.1, 6.45, 18.44], [4.78, 6.27, 18.46], [1.98, 3.91, 18.52], [5.36, 3.74, 19.94], [2.57, 1.38, 20.0], [5.25, 1.21, 20.03], [5.08, 5.51, 20.1], [0.52, 6.31, 20.69], [3.67, 5.86, 21.19], [1.88, 3.83, 21.31], [2.08, 15.25, 22.47], [0.31, 1.99, 22.4], [3.45, 2.58, 23.06], [4.99, 1.72, 23.49], [4.79, 5.1, 23.77], [1.52, 5.41, 23.84], [4.61, 7.67, 23.71], [1.94, 0.13, 25.45], [5.42, 2.37, 25.11], [1.88, 2.75, 25.36], [1.65, 6.19, 25.47], [3.26, 5.41, 26.01], [6.02, 5.77, 26.1], [4.63, 8.01, 26.39], [0.07, 11.18, 6.78], [4.51, 9.35, 7.19], [1.51, 8.99, 7.3], [2.96, 9.85, 7.92], [2.85, 14.2, 7.99], [5.45, 13.57, 7.86], [2.6, 11.65, 7.8], [0.0, 11.27, 9.46], [3.13, 9.15, 9.62], [5.88, 8.72, 9.45], [5.78, 13.05, 9.55], [1.18, 13.93, 10.11], [4.34, 13.51, 10.58], [2.5, 11.48, 10.84], [2.73, 7.66, 11.91], [0.94, 9.69, 12.04], [4.09, 10.14, 12.54], [5.62, 9.34, 13.13], [5.46, 12.69, 13.2], [2.04, 12.86, 13.22], [5.35, 15.22, 13.28], [2.63, 7.74, 14.7], [5.93, 10.1, 14.77], [2.52, 10.28, 14.79], [2.35, 13.62, 14.86], [3.88, 12.82, 15.45], [0.94, 13.28, 15.95], [5.24, 15.3, 16.07], [5.47, 11.48, 17.15], [3.67, 9.45, 17.28], [0.73, 8.99, 17.78], [2.26, 9.79, 18.37], [2.1, 14.1, 18.44], [4.78, 13.92, 18.46], [1.98, 11.56, 18.52], [5.36, 11.4, 19.94], [2.57, 9.04, 20.0], [5.25, 8.86, 20.03], [5.08, 13.17, 20.1], [0.52, 13.97, 20.69], [3.67, 13.51, 21.19], [1.88, 11.48, 21.31], [2.11, 7.7, 22.38], [0.26, 9.65, 22.34], [3.48, 10.32, 23.07], [4.99, 9.42, 23.49], [4.77, 12.65, 23.95], [1.58, 12.92, 24.16], [4.65, 15.24, 23.68], [1.89, 7.94, 25.33], [5.43, 10.16, 25.08], [1.81, 10.5, 25.59], [1.68, 13.7, 25.82], [3.19, 12.87, 26.48], [0.05, 13.09, 26.51], [4.71, 0.08, 26.3], [4.64, 5.2, 39.3], [3.11, 6.87, 39.29], [3.11, 11.3, 38.76], [4.64, 3.08, 38.5], [1.59, 13.01, 38.57], [3.11, 14.75, 38.55], [1.59, 7.44, 38.83], [3.12, 9.05, 38.15], [3.11, 3.82, 38.29], [1.59, 10.81, 38.14], [4.64, 15.22, 37.92], [3.12, 1.69, 37.45], [3.11, 5.98, 37.1], [1.59, 7.79, 36.91], [4.64, 12.11, 36.54], [3.11, 3.85, 36.36], [3.12, 13.92, 36.32], [1.59, 0.43, 36.14], [3.11, 8.11, 36.1], [4.64, 9.97, 35.82], [1.59, 4.75, 35.81], [3.12, 11.77, 35.57], [3.12, 0.76, 35.31], [1.59, 2.62, 35.06], [4.64, 6.88, 34.72], [3.11, 8.74, 34.48], [3.11, 13.02, 34.19], [4.64, 4.76, 33.97], [1.59, 14.84, 33.94], [3.11, 1.39, 33.69], [1.59, 9.04, 33.68], [3.12, 10.91, 33.43], [3.11, 5.68, 33.39], [1.59, 12.72, 33.17], [4.64, 1.7, 32.91], [3.11, 3.55, 32.67], [3.11, 7.82, 32.31], [1.59, 9.69, 32.05], [4.64, 13.96, 31.79], [3.11, 5.68, 31.58], [3.11, 0.46, 31.58], [1.58, 2.32, 31.3], [3.11, 10.02, 31.21], [4.64, 11.83, 31.0], [1.59, 6.59, 31.04], [3.11, 13.64, 30.78], [3.11, 2.65, 30.51], [1.59, 4.45, 30.31], [4.64, 8.76, 29.91], [3.12, 10.56, 29.44], [3.1, 14.93, 29.35], [4.63, 6.56, 29.15], [1.59, 1.4, 29.25], [3.11, 3.05, 28.66], [1.59, 10.99, 28.79], [3.13, 12.75, 28.62], [3.11, 7.32, 28.89], [1.6, 14.54, 28.59], [4.64, 3.57, 28.15], [3.11, 5.26, 28.02], [1.59, 5.2, 39.3], [0.07, 6.87, 39.29], [0.07, 11.3, 38.76], [1.59, 3.08, 38.5], [4.64, 13.01, 38.57], [0.07, 14.75, 38.55], [4.64, 7.44, 38.83], [0.07, 9.05, 38.15], [0.07, 3.82, 38.29], [4.64, 10.81, 38.14], [1.59, 15.22, 37.92], [0.07, 1.69, 37.45], [0.06, 5.98, 37.1], [4.64, 7.79, 36.91], [1.59, 12.11, 36.54], [0.07, 3.85, 36.36], [0.07, 13.92, 36.32], [4.64, 0.43, 36.14], [0.07, 8.11, 36.1], [1.59, 9.97, 35.82], [4.64, 4.75, 35.81], [0.07, 11.77, 35.57], [0.07, 0.76, 35.31], [4.64, 2.62, 35.06], [1.59, 6.88, 34.72], [0.07, 8.74, 34.48], [0.07, 13.02, 34.19], [1.59, 4.76, 33.97], [4.64, 14.84, 33.94], [0.07, 1.39, 33.69], [4.64, 9.04, 33.68], [0.07, 10.91, 33.43], [0.07, 5.68, 33.39], [4.64, 12.72, 33.17], [1.59, 1.7, 32.91], [0.07, 3.55, 32.67], [0.07, 7.82, 32.31], [4.64, 9.69, 32.04], [1.59, 13.96, 31.78], [0.07, 5.68, 31.58], [0.07, 0.46, 31.58], [4.65, 2.33, 31.31], [0.07, 10.02, 31.21], [1.59, 11.84, 30.99], [4.64, 6.59, 31.03], [0.08, 13.63, 30.78], [0.07, 2.65, 30.49], [4.64, 4.45, 30.3], [1.59, 8.75, 29.91], [0.07, 10.56, 29.43], [0.09, 14.92, 29.34], [1.59, 6.57, 29.16], [4.64, 1.42, 29.29], [0.06, 2.94, 28.45], [4.64, 11.0, 28.79], [0.07, 12.76, 28.62], [0.06, 7.33, 28.94], [4.64, 14.44, 28.84], [1.58, 3.56, 28.17], [0.06, 5.25, 28.03]], "relaxed_positions_A": [[0.07, 3.53, 6.78], [4.51, 1.7, 7.19], [1.51, 1.34, 7.3], [2.96, 2.2, 7.92], [2.85, 6.55, 7.99], [5.45, 5.92, 7.86], [2.6, 4.0, 7.8], [0.0, 3.62, 9.46], [3.13, 1.5, 9.62], [5.88, 1.07, 9.45], [5.78, 5.39, 9.55], [1.18, 6.27, 10.11], [4.34, 5.86, 10.58], [2.5, 3.82, 10.84], [2.73, 0.0, 11.91], [0.94, 2.03, 12.04], [4.09, 2.49, 12.54], [5.62, 1.69, 13.13], [5.46, 5.03, 13.2], [2.04, 5.21, 13.22], [5.35, 7.57, 13.28], [2.63, 0.08, 14.7], [5.93, 2.44, 14.77], [2.52, 2.62, 14.79], [2.35, 5.97, 14.86], [3.88, 5.17, 15.45], [0.94, 5.62, 15.95], [5.24, 7.65, 16.07], [5.47, 3.82, 17.15], [3.67, 1.79, 17.28], [0.73, 1.34, 17.78], [2.26, 2.14, 18.37], [2.1, 6.45, 18.44], [4.78, 6.27, 18.46], [1.98, 3.91, 18.52], [5.36, 3.74, 19.94], [2.57, 1.38, 20.0], [5.25, 1.21, 20.03], [5.08, 5.51, 20.1], [0.52, 6.31, 20.69], [3.67, 5.86, 21.19], [1.88, 3.83, 21.31], [2.08, 15.24, 22.47], [0.32, 1.99, 22.39], [3.46, 2.56, 23.02], [5.0, 1.7, 23.47], [4.8, 5.08, 23.77], [1.52, 5.33, 23.86], [4.63, 7.66, 23.67], [1.93, 0.12, 25.31], [5.4, 2.37, 25.09], [1.87, 2.72, 25.28], [1.66, 6.17, 25.47], [3.29, 5.43, 26.01], [6.03, 5.78, 26.11], [4.62, 7.95, 26.35], [0.07, 11.18, 6.78], [4.51, 9.35, 7.19], [1.51, 8.99, 7.3], [2.96, 9.85, 7.92], [2.85, 14.2, 7.99], [5.45, 13.57, 7.86], [2.6, 11.65, 7.8], [0.0, 11.27, 9.46], [3.13, 9.15, 9.62], [5.88, 8.72, 9.45], [5.78, 13.05, 9.55], [1.18, 13.93, 10.11], [4.34, 13.51, 10.58], [2.5, 11.48, 10.84], [2.73, 7.66, 11.91], [0.94, 9.69, 12.04], [4.09, 10.14, 12.54], [5.62, 9.34, 13.13], [5.46, 12.69, 13.2], [2.04, 12.86, 13.22], [5.35, 15.22, 13.28], [2.63, 7.74, 14.7], [5.93, 10.1, 14.77], [2.52, 10.28, 14.79], [2.35, 13.62, 14.86], [3.88, 12.82, 15.45], [0.94, 13.28, 15.95], [5.24, 15.3, 16.07], [5.47, 11.48, 17.15], [3.67, 9.45, 17.28], [0.73, 8.99, 17.78], [2.26, 9.79, 18.37], [2.1, 14.1, 18.44], [4.78, 13.92, 18.46], [1.98, 11.56, 18.52], [5.36, 11.4, 19.94], [2.57, 9.04, 20.0], [5.25, 8.86, 20.03], [5.08, 13.17, 20.1], [0.52, 13.97, 20.69], [3.67, 13.51, 21.19], [1.88, 11.48, 21.31], [2.1, 7.69, 22.39], [0.27, 9.67, 22.33], [3.47, 10.3, 23.07], [5.0, 9.41, 23.48], [4.75, 12.63, 23.97], [1.57, 12.87, 24.14], [4.68, 15.23, 23.67], [1.88, 7.91, 25.23], [5.43, 10.16, 25.09], [1.79, 10.47, 25.61], [1.67, 13.71, 25.76], [3.18, 12.92, 26.49], [0.06, 13.12, 26.52], [4.7, 0.1, 26.28], [4.63, 5.2, 39.33], [3.11, 6.87, 39.32], [3.11, 11.3, 38.78], [4.63, 3.08, 38.53], [1.58, 13.01, 38.6], [3.11, 14.75, 38.58], [1.58, 7.44, 38.86], [3.11, 9.05, 38.18], [3.1, 3.82, 38.32], [1.58, 10.81, 38.17], [4.63, 15.22, 37.95], [3.11, 1.69, 37.48], [3.1, 5.98, 37.12], [1.58, 7.79, 36.93], [4.63, 12.11, 36.57], [3.11, 3.85, 36.38], [3.11, 13.92, 36.35], [1.58, 0.43, 36.17], [3.11, 8.11, 36.12], [4.63, 9.97, 35.85], [1.58, 4.75, 35.84], [3.11, 11.77, 35.6], [3.11, 0.76, 35.34], [1.58, 2.62, 35.08], [4.63, 6.88, 34.74], [3.11, 8.74, 34.51], [3.11, 13.02, 34.22], [4.63, 4.76, 34.0], [1.58, 14.84, 33.97], [3.11, 1.39, 33.72], [1.58, 9.04, 33.71], [3.11, 10.91, 33.46], [3.11, 5.68, 33.42], [1.58, 12.72, 33.2], [4.63, 1.7, 32.93], [3.11, 3.55, 32.69], [3.1, 7.82, 32.32], [1.58, 9.69, 32.06], [4.63, 13.95, 31.81], [3.11, 5.69, 31.58], [3.1, 0.45, 31.59], [1.58, 2.33, 31.3], [3.11, 10.01, 31.22], [4.63, 11.82, 31.04], [1.58, 6.58, 31.05], [3.11, 13.65, 30.79], [3.1, 2.67, 30.51], [1.58, 4.44, 30.32], [4.63, 8.78, 29.92], [3.11, 10.56, 29.44], [3.09, 14.95, 29.33], [4.62, 6.57, 29.14], [1.59, 1.42, 29.24], [3.11, 3.03, 28.57], [1.59, 11.02, 28.79], [3.12, 12.76, 28.64], [3.09, 7.38, 28.78], [1.59, 14.58, 28.55], [4.64, 3.55, 28.11], [3.12, 5.28, 28.03], [1.58, 5.2, 39.33], [0.06, 6.87, 39.32], [0.06, 11.3, 38.78], [1.58, 3.08, 38.53], [4.63, 13.01, 38.6], [0.06, 14.75, 38.58], [4.63, 7.44, 38.86], [0.06, 9.05, 38.18], [0.06, 3.82, 38.32], [4.63, 10.81, 38.17], [1.58, 15.22, 37.95], [0.06, 1.69, 37.48], [0.06, 5.98, 37.12], [4.63, 7.79, 36.93], [1.58, 12.11, 36.57], [0.06, 3.85, 36.38], [0.06, 13.92, 36.35], [4.63, 0.43, 36.17], [0.06, 8.11, 36.12], [1.58, 9.97, 35.85], [4.63, 4.75, 35.84], [0.06, 11.77, 35.6], [0.06, 0.76, 35.34], [4.63, 2.62, 35.08], [1.58, 6.88, 34.74], [0.06, 8.74, 34.51], [0.06, 13.02, 34.22], [1.58, 4.76, 34.0], [4.63, 14.84, 33.97], [0.06, 1.39, 33.72], [4.63, 9.04, 33.71], [0.06, 10.91, 33.46], [0.06, 5.68, 33.42], [4.63, 12.72, 33.2], [1.58, 1.71, 32.93], [0.05, 3.55, 32.69], [0.06, 7.82, 32.32], [4.63, 9.69, 32.07], [1.58, 13.96, 31.8], [0.05, 5.69, 31.59], [0.07, 0.46, 31.59], [4.63, 2.33, 31.31], [0.06, 10.01, 31.22], [1.58, 11.83, 31.02], [4.63, 6.59, 31.04], [0.06, 13.64, 30.78], [0.06, 2.66, 30.52], [4.63, 4.45, 30.32], [1.58, 8.77, 29.91], [0.06, 10.57, 29.44], [0.09, 14.95, 29.32], [1.58, 6.58, 29.15], [4.63, 1.45, 29.31], [0.05, 3.02, 28.56], [4.63, 11.01, 28.78], [0.06, 12.77, 28.64], [0.06, 7.4, 28.88], [4.63, 14.46, 28.84], [1.58, 3.57, 28.14], [0.05, 5.27, 28.03]], "largest_force_eV_per_A": 0.058}, "run_times": ["structure search with the learned potential PET-MAD and D3 (232 atoms): 484 s on 16 vCPUs (AMD EPYC).", "r²SCAN+rVV10 potentials and edges of a bulk crystal in our DFT code (28 atoms): 15 s on 16 vCPUs (AMD EPYC).", "HSE06 band edges of a bulk crystal in our DFT code (28 atoms): 9 s on 60 vCPUs (AMD EPYC).", "r²SCAN+rVV10 relaxation of a slab in our DFT code, 3 runs (112 to 232 atoms): 198 to 1,322 s each on 16 vCPUs (Intel Xeon).", "r²SCAN+rVV10 single point of a slab in our DFT code (232 atoms): 323 s on 60 vCPUs (Intel Xeon).", "r²SCAN+rVV10 single point of a slab in our DFT code, 2 runs (112 to 120 atoms): 43 to 92 s each on 16 vCPUs (AMD EPYC)."]}